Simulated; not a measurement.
{"series": "Pairs of an interstitial Cu with a defect on a site of O in monoclinic HfO2, at the charge +2", "what_changes": "the partner", "about": "These values are gathered from the members' own records, and the series may have further members that aren't given here. A pair of members is compared in the methods that have both. The methods disagree on it if two put it in opposite orders, each by more than any stated margin, and it's otherwise too close to tell if one is within that margin. Signs are counted likewise. A percentage is null where the mean size is within the margin. Agreement between methods doesn't show that they're right.", "quantities": [{"quantity": "the relaxation volume with the Fermi level tied to the conduction band's edge, in Å³", "methods_and_checks": ["Plane-wave PAW DFT, from supercells' stresses, with each method on its own lattice. Against measurements, and as a share of their mean size, HSE06 missed the volumes of 12 dopants in Si, Ge, GaAs and diamond by 20% on average, the pressure shifts of 16 levels in Si, Ge, GaAs and InP by 19%, and the traceless dipoles of 6 defects in Si and diamond by 26%, with every clear sign right. Most of those levels' shifts are largely the band's own. No other host was checked, and so no oxide or nitride."], "members": [{"member": "N on a site of O", "HSE06": 7.6, "DD-r²SCAN": 9.1, "r²SCAN": 8.9}, {"member": "S on a site of O", "HSE06": 12.4, "DD-r²SCAN": 12.9, "r²SCAN": 12.9}], "agreement": {"margin": 0.7, "all methods": {"on_each_member's_sign": {"agree": 2, "disagree": 0}, "on_each_pair's_order": {"agree": 1, "disagree": 0}}, "DD-r²SCAN against HSE06": {"on_each_member's_sign": {"agree": 2, "disagree": 0}, "on_each_pair's_order": {"agree": 1, "disagree": 0}, "mean_difference": 1.0, "mean_absolute_difference_as_percent_of_the_mean_size": 10.0, "mean_absolute_difference_in_changes_between_members_as_percent_of_their_mean_size": 20.8}, "r²SCAN against HSE06": {"on_each_member's_sign": {"agree": 2, "disagree": 0}, "on_each_pair's_order": {"agree": 1, "disagree": 0}, "mean_difference": 0.9, "mean_absolute_difference_as_percent_of_the_mean_size": 9.0, "mean_absolute_difference_in_changes_between_members_as_percent_of_their_mean_size": 16.7}}}]}